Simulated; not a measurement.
{"material": "P2₁3 PtAl(100) on Fm-3m PbSe(100)", "family": "metals on semiconductors and insulators", "design": {"substrate": "PbSe", "film": "PtAl", "fit": 1}, "method": "One abrupt interface between two stoichiometric slabs in vacuum, at 0 K, with the film strained to the substrate. Indices are on the axes of each space group's standard setting. Each crystal was relaxed beforehand in r²SCAN+rVV10 in VASP. The learned potential PET-MAD ranked its faces and endings, and with D3 chose the arrangement, and but for magnetic metals and some other magnets set the film's thinning and inner displacements and each slab's far face, which DFT holds as they are. r²SCAN+rVV10 in our DFT code (PAW, 480 eV, dipole correction) relaxed up to 6 Å on each side of the interface, and the same atoms of each slab alone, for up to three pairs of endings. The values are those of the pair with the highest work of separation less the cost of its two cuts, which is the potential's less what the bare slabs gain in DFT. Band edges are those of the unstrained bulk crystals in HSE06, plus any spin–orbit shift, lined up by the atoms' potentials in each slab's middle, and followed to the interface along any field there. The spin–orbit shifts of PbSe are HSE06's own, on that build. They're how far the whole zone's edges move, against the mean potential, when the coupling is turned on.", "check_against_measurements": {"summary": "The barriers were compared with published measurements on 249 pairs, whatever face was measured and with a pair's two barriers related by its measured gap, and were 0.45 eV off for electrons and 0.53 for holes (root mean square), with the largest misses on wide gaps. Their differences between two substrates under one metal beat predicting none, though for electrons only narrowly without the gaps of over 5 eV, but those between two metals on one substrate didn't: they were 0.44 eV off against 0.38, though 70% of those measured at 0.2 eV or more had the right sign. The works were compared with those of 62 pairs, mostly from liquid drops on ceramics or glass and then raised by 28% (the median by which the solid metals' calculated surface energies exceed their liquids' measured surface tensions), and were 0.76 J/m² too high on average, most of all on nitrides, SiC and diamond, and their differences were worse than predicting none (1.04 against 0.54 J/m²). The dipole is unchecked. Where two metals' barriers were calculated to differ by 0.65 eV or more, the measured difference was typically a third of that, so a ranking of metals is the calculation's, and may not hold in real contacts. The 25 electron barriers that were calculated at 0.6 eV or less, with 1.5 eV or more for holes, were 0.5 eV too low on average. About a fifth of the library was added after this comparison: most of its magnets, ordered alloys and semimetals, every crystal of over 24 atoms, and those with Pr, Nd or a noble gas. Eleven electron barriers with those metals, seven of them Cr's, were then 0.77 eV off, or 0.43 without Cr on BN, which was 2.2 eV too low. Three more were stopped unfinished.", "properties": {"electron barrier": {"bar": "missed, with an error in a change of substrate of 0.63 eV, against a bar of 0.40 and 1.31 for predicting no change", "least_change_taken_as_resolved": "0.65 eV"}, "hole barrier": {"bar": "missed, with an error in a change of substrate of 0.80 eV, against a bar of 0.40 and 1.71 for predicting no change", "least_change_taken_as_resolved": "0.8 eV"}}, "failed": {"a barrier's change between two metals on one substrate": "an error of 0.44 eV, against a bar of 0.40 and 0.38 for predicting no change", "work of separation": "an error in a change of 1.04 J/m², against a bar of 0.45 and 0.54 for predicting no change"}}, "known_limit": "Against measurements of liquid metals on crystals with a gap, this method's works of separation did worse than predicting no change. They are those of ideal, clean faces, and can be many times the measured ones, above all on diamond, SiC and nitrides. Our DFT code often warns that a k-mesh, which is shifted off Γ, lacks the crystal's symmetry. For 107 bulk crystals with that warning, the HSE06 gaps were within 0.1 eV of VASP's. Its effect on the slabs is untested.", "warnings": ["Nothing tests how far the two crystals would react in time, or whether this interface could be grown. Other faces, endings or oxygen contents can give very different values."], "caution": "Some of these results are doubtful; see the notes after them.", "substrate": {"formula": "PbSe", "space_group": "Fm-3m", "lattice_lengths_A": [6.145, 6.145, 6.145], "face": "(100)", "cells_in_the_ending": 1, "outer_planes_before_relaxing": "PbSe, PbSe at 3.1 Å", "on_the_relaxed_bare_face": "each element's outermost atom lies at a depth of 0.0 Å for Se and 0.1 Å for Pb", "hse06_gap_eV": 0.15, "r2scan_rvv10_gap_without_spin_orbit_coupling_eV": 0.57, "spin_orbit_coupling_included": true, "bare_ionisation_energy_eV": 4.52, "bare_electron_affinity_eV": 4.37}, "film": {"formula": "PtAl", "space_group": "P2_13", "lattice_lengths_A": [4.869, 4.869, 4.869], "face": "(100)", "cells_in_the_ending": 1, "outer_planes_before_relaxing": "PtAl, PtAl at 0.9 Å, PtAl at 2.4 Å", "on_the_relaxed_bare_face": "each element's outermost atom lies at a depth of 0.0 Å for Al and 0.0 Å for Pt", "note": "The lattice lengths are the unstrained crystal's, and the bare levels the strained film's.", "bare_work_function_eV": 4.55}, "fit": "4 cells of PtAl(100) on 5 of PbSe(100), with [001] along [01-3], in 94.4 Å² and 160 atoms; the film is strained by −0.2% and −0.2% in the plane and +0.4% along its normal", "values": {"electron_barrier_eV": null, "hole_barrier_eV": null, "work_of_separation_J_per_m2": 0.99, "shortest_distance_across_A": 2.63, "interface_dipole_eV": null}, "standard_errors": {"electron_barrier_eV": null, "hole_barrier_eV": null, "interface_dipole_eV": null}, "definitions": {"electron_barrier_eV": "The substrate's conduction edge less the Fermi level.", "hole_barrier_eV": "The Fermi level less the substrate's valence edge.", "work_of_separation_J_per_m2": "The energy to part the interface into two relaxed slabs, with the film still strained.", "shortest_distance_across_A": "The shortest distance between an atom of the substrate and one of the film.", "interface_dipole_eV": "How far joining raises the film's levels against the substrate's, from where a common vacuum level puts them.", "standard_errors": "Rough allowances for tied endings, a field in a slab, charge in r²SCAN's bands or a semimetal's gap on the k-mesh. They aren't statistical, and leave out the method's own error."}, "search": ["the learned potential PET-MAD, with D3's dispersion, relaxed 32 placings, and has a work of separation of 1.15 J/m² for this one", "PbSe ends, before relaxing and in one cell of its face, in PbSe, PbSe at 3.1 Å", "PtAl ends, before relaxing and in one cell of its face, in PtAl, PtAl at 0.9 Å, PtAl at 2.4 Å", "PtAl is chiral, and the search may have laid it in either hand"], "other_endings": [], "bonding": "shortest distance across 2.63 Å (Pt–Se, the film's atom first); contacts within 1.17 times their covalent radii and 0.7 Å of both atoms' shortest: Pt–Se 3.2 per nm² at 2.63–2.81 Å, Al–Se 4.2 per nm² at 2.63–2.74 Å, Pt–Pb 6.4 per nm² at 2.89–3.18 Å, Al–Pb 3.2 per nm² at 3.05–3.10 Å", "structure": {"cell_A": [[4.345, 8.69, 0.0], [-8.69, 4.345, 0.0], [0.0, 0.0, 48.0]], "symbols": "Pb Se Pb Se Pb Se Pb Se Pb Se Pb Se Pb Se Pb Se Pb Se Pb Se Pb Se Pb Se Pb Se Pb Se Pb Se Pb Se Pb Se Pb Se Pb Se Pb Se Pb Se Pb Se Pb Se Pb Se Pb Se Pb Se Pb Se Pb Se Pb Se Pb Se Pb Se Pb Se Pb Se Pb Se Pb Se Pb Se Pb Se Pb Se Pb Se Pb Se Pt Al Al Pt Pt Al Al Pt Pt Al Al Pt Pt Al Al Pt Pt Al Al Pt Pt Al Al Pt Pt Al Al Pt Pt Al Al Pt Pt Al Al Pt Pt Al Al Pt Pt Al Al Pt Pt Al Al Pt Pt Al Al Pt Pt Al Al Pt Pt Al Al Pt Pt Al Al Pt Pt Al Al Pt Pt Al Al Pt Pt Al Al Pt Pt Al Al Pt", "substrate_atoms": 80, "positions_from_the_learned_potential_A": [[-2.18, 6.52, 6.76], [-4.35, 4.34, 6.74], [-4.35, 4.34, 9.64], [-2.18, 6.51, 9.65], [-2.17, 6.52, 12.85], [-4.35, 4.35, 12.85], [-4.35, 4.35, 15.92], [-2.17, 6.52, 15.92], [-2.17, 6.52, 18.99], [-4.35, 4.35, 18.99], [-4.35, 4.35, 22.07], [-2.17, 6.52, 22.07], [-2.29, 6.44, 25.12], [-4.37, 4.32, 25.05], [-4.53, 3.8, 28.52], [-2.6, 6.33, 28.15], [-2.18, 10.86, 6.76], [-4.35, 8.68, 6.74], [-4.35, 8.69, 9.64], [-2.18, 10.86, 9.65], [-2.17, 10.86, 12.85], [-4.35, 8.69, 12.85], [-4.35, 8.69, 15.92], [-2.17, 10.86, 15.92], [-2.17, 10.86, 18.99], [-4.35, 8.69, 18.99], [-4.35, 8.69, 22.07], [-2.17, 10.86, 22.07], [-2.19, 10.84, 25.06], [-4.33, 8.7, 25.07], [-4.61, 8.82, 28.28], [-2.21, 10.44, 28.54], [-6.52, 6.52, 6.76], [-4.35, 13.03, 6.74], [4.34, 8.69, 9.64], [-6.52, 6.51, 9.65], [-6.52, 6.52, 12.85], [0.0, 0.0, 12.85], [0.0, 0.0, 15.92], [-6.52, 6.52, 15.92], [-6.52, 6.52, 18.99], [0.0, 0.0, 18.99], [0.0, 0.0, 22.07], [-6.52, 6.52, 22.07], [-6.53, 6.51, 25.08], [-8.65, 4.36, 25.08], [0.12, 0.3, 28.49], [-6.5, 6.64, 28.49], [2.17, 6.52, 6.76], [-0.0, 4.34, 6.74], [-0.0, 4.34, 9.64], [2.17, 6.51, 9.65], [2.17, 6.52, 12.85], [0.0, 4.35, 12.85], [0.0, 4.35, 15.92], [2.17, 6.52, 15.92], [2.17, 6.52, 18.99], [0.0, 4.35, 18.99], [0.0, 4.35, 22.07], [2.17, 6.52, 22.07], [2.2, 6.59, 25.12], [0.03, 4.35, 25.06], [-0.22, 4.59, 28.25], [2.31, 6.86, 28.24], [-2.18, 2.17, 6.76], [-0.0, 8.68, 6.74], [-0.0, 8.69, 9.64], [-2.18, 2.17, 9.65], [-2.17, 2.17, 12.85], [0.0, 8.69, 12.85], [0.0, 8.69, 15.92], [-2.17, 2.17, 15.92], [-2.17, 2.17, 18.99], [0.0, 8.69, 18.99], [0.0, 8.69, 22.07], [-2.17, 2.17, 22.07], [-2.16, 2.19, 25.14], [0.02, 8.7, 25.01], [-0.29, 8.22, 28.1], [-1.97, 2.25, 28.21], [2.14, 5.23, 41.21], [-0.4, 5.51, 41.26], [1.04, 3.1, 40.51], [0.63, 7.72, 40.42], [-5.6, 8.08, 38.83], [1.33, 5.69, 38.89], [-4.5, 10.26, 37.98], [0.27, 3.49, 37.97], [2.17, 5.26, 36.46], [-0.42, 5.52, 36.46], [1.08, 3.08, 35.55], [0.67, 7.69, 35.54], [-5.58, 8.09, 34.06], [1.34, 5.67, 34.04], [-4.52, 10.28, 33.13], [0.25, 3.47, 33.14], [2.12, 5.25, 31.63], [-0.43, 5.52, 31.57], [1.12, 3.07, 30.74], [0.67, 7.72, 30.76], [-0.04, 0.88, 41.21], [1.77, 9.86, 41.26], [3.21, 7.44, 40.51], [-1.55, 3.37, 40.42], [-3.43, 12.43, 38.83], [-0.84, 1.34, 38.89], [-6.68, 5.91, 37.98], [2.44, 7.84, 37.97], [-0.01, 0.91, 36.46], [1.75, 9.87, 36.46], [3.26, 7.44, 35.54], [-1.52, 3.34, 35.53], [-3.41, 12.46, 34.04], [-0.83, 1.32, 34.01], [-6.7, 5.92, 33.1], [2.43, 7.85, 33.12], [-0.02, 0.87, 31.48], [1.75, 9.89, 31.49], [3.24, 7.31, 30.71], [-1.47, 3.38, 30.62], [-2.21, 7.4, 41.21], [-4.74, 7.68, 41.26], [-3.31, 5.27, 40.51], [-3.72, 9.89, 40.42], [-1.26, 5.91, 38.83], [-3.02, 7.86, 38.89], [-0.16, 8.08, 37.98], [-4.08, 5.66, 37.97], [-2.18, 7.43, 36.46], [-4.77, 7.69, 36.46], [-3.27, 5.26, 35.53], [-3.67, 9.86, 35.55], [-1.24, 5.91, 34.03], [-2.99, 7.86, 34.04], [-0.15, 8.11, 33.13], [-4.09, 5.69, 33.1], [-2.15, 7.5, 31.65], [-4.75, 7.75, 31.62], [-3.09, 5.41, 30.64], [-3.63, 9.86, 30.79], [-4.38, 3.05, 41.21], [-2.57, 12.03, 41.26], [-1.13, 9.62, 40.51], [-5.89, 5.54, 40.42], [0.92, 10.26, 38.83], [-5.19, 3.51, 38.89], [-2.33, 3.74, 37.98], [-1.91, 10.01, 37.97], [-4.35, 3.09, 36.46], [-2.59, 12.04, 36.46], [-1.08, 9.62, 35.55], [-5.85, 5.51, 35.54], [0.94, 10.29, 34.01], [-5.14, 3.52, 34.02], [-2.33, 3.76, 33.07], [-1.89, 10.07, 33.13], [-4.3, 3.17, 31.49], [-2.57, 12.09, 31.58], [-1.0, 9.67, 30.76], [-5.73, 5.57, 30.69]], "relaxed_positions_A": [[-2.18, 6.52, 6.76], [-4.35, 4.34, 6.74], [-4.35, 4.34, 9.64], [-2.18, 6.51, 9.65], [-2.17, 6.52, 12.85], [-4.35, 4.35, 12.85], [-4.35, 4.35, 15.92], [-2.17, 6.52, 15.92], [-2.17, 6.52, 18.99], [-4.35, 4.35, 18.99], [-4.35, 4.35, 22.07], [-2.17, 6.52, 22.07], [-2.3, 6.46, 25.09], [-4.38, 4.33, 25.07], [-4.55, 3.9, 28.47], [-2.59, 6.33, 28.14], [-2.18, 10.86, 6.76], [-4.35, 8.68, 6.74], [-4.35, 8.69, 9.64], [-2.18, 10.86, 9.65], [-2.17, 10.86, 12.85], [-4.35, 8.69, 12.85], [-4.35, 8.69, 15.92], [-2.17, 10.86, 15.92], [-2.17, 10.86, 18.99], [-4.35, 8.69, 18.99], [-4.35, 8.69, 22.07], [-2.17, 10.86, 22.07], [-2.21, 10.86, 25.06], [-4.38, 8.7, 25.11], [-4.62, 8.8, 28.32], [-2.25, 10.54, 28.53], [-6.52, 6.52, 6.76], [-4.35, 13.03, 6.74], [4.34, 8.69, 9.64], [-6.52, 6.51, 9.65], [-6.52, 6.52, 12.85], [0.0, 0.0, 12.85], [0.0, 0.0, 15.92], [-6.52, 6.52, 15.92], [-6.52, 6.52, 18.99], [0.0, 0.0, 18.99], [0.0, 0.0, 22.07], [-6.52, 6.52, 22.07], [-6.54, 6.52, 25.07], [-8.67, 4.37, 25.13], [0.0, 0.28, 28.43], [-6.54, 6.6, 28.45], [2.17, 6.52, 6.76], [-0.0, 4.34, 6.74], [-0.0, 4.34, 9.64], [2.17, 6.51, 9.65], [2.17, 6.52, 12.85], [0.0, 4.35, 12.85], [0.0, 4.35, 15.92], [2.17, 6.52, 15.92], [2.17, 6.52, 18.99], [0.0, 4.35, 18.99], [0.0, 4.35, 22.07], [2.17, 6.52, 22.07], [2.18, 6.57, 25.1], [-0.0, 4.38, 25.06], [-0.28, 4.51, 28.21], [2.21, 6.81, 28.32], [-2.18, 2.17, 6.76], [-0.0, 8.68, 6.74], [-0.0, 8.69, 9.64], [-2.18, 2.17, 9.65], [-2.17, 2.17, 12.85], [0.0, 8.69, 12.85], [0.0, 8.69, 15.92], [-2.17, 2.17, 15.92], [-2.17, 2.17, 18.99], [0.0, 8.69, 18.99], [0.0, 8.69, 22.07], [-2.17, 2.17, 22.07], [-2.19, 2.18, 25.12], [-0.02, 8.72, 25.02], [-0.34, 8.27, 28.08], [-2.09, 2.22, 28.19], [2.16, 5.23, 41.23], [-0.38, 5.52, 41.28], [1.06, 3.1, 40.54], [0.65, 7.72, 40.45], [-5.58, 8.09, 38.85], [1.35, 5.69, 38.91], [-4.48, 10.26, 38.01], [0.29, 3.5, 38.0], [2.19, 5.27, 36.48], [-0.4, 5.53, 36.48], [1.09, 3.08, 35.57], [0.69, 7.7, 35.58], [-5.55, 8.07, 34.08], [1.36, 5.65, 34.05], [-4.48, 10.26, 33.17], [0.28, 3.45, 33.16], [2.15, 5.21, 31.68], [-0.39, 5.53, 31.57], [1.14, 3.04, 30.75], [0.72, 7.73, 30.76], [-0.01, 0.89, 41.23], [1.8, 9.86, 41.28], [3.23, 7.45, 40.54], [-1.52, 3.38, 40.45], [-3.41, 12.44, 38.85], [-0.82, 1.35, 38.91], [-6.65, 5.92, 38.01], [2.46, 7.84, 38.0], [0.01, 0.92, 36.48], [1.77, 9.87, 36.48], [3.27, 7.43, 35.57], [-1.49, 3.35, 35.57], [-3.38, 12.45, 34.06], [-0.8, 1.31, 34.02], [-6.66, 5.91, 33.11], [2.46, 7.84, 33.14], [-0.0, 0.85, 31.51], [1.79, 9.91, 31.51], [3.3, 7.28, 30.76], [-1.44, 3.4, 30.66], [-2.19, 7.41, 41.23], [-4.72, 7.69, 41.28], [-3.29, 5.28, 40.54], [-3.7, 9.9, 40.45], [-1.24, 5.92, 38.85], [-3.0, 7.86, 38.91], [-0.14, 8.09, 38.01], [-4.06, 5.67, 38.0], [-2.16, 7.44, 36.48], [-4.74, 7.7, 36.48], [-3.24, 5.26, 35.56], [-3.65, 9.87, 35.59], [-1.21, 5.91, 34.04], [-2.96, 7.85, 34.07], [-0.11, 8.1, 33.15], [-4.05, 5.69, 33.11], [-2.12, 7.49, 31.7], [-4.73, 7.74, 31.61], [-3.05, 5.41, 30.65], [-3.59, 9.84, 30.82], [-4.36, 3.06, 41.23], [-2.55, 12.03, 41.28], [-1.11, 9.62, 40.54], [-5.87, 5.55, 40.45], [0.94, 10.26, 38.85], [-5.17, 3.52, 38.91], [-2.31, 3.75, 38.01], [-1.89, 10.02, 38.0], [-4.33, 3.09, 36.48], [-2.57, 12.05, 36.48], [-1.06, 9.61, 35.57], [-5.82, 5.52, 35.57], [0.97, 10.29, 34.03], [-5.11, 3.52, 34.03], [-2.29, 3.77, 33.09], [-1.87, 10.06, 33.16], [-4.28, 3.16, 31.55], [-2.55, 12.09, 31.6], [-0.97, 9.66, 30.79], [-5.7, 5.54, 30.7]], "largest_force_eV_per_A": 0.037}, "notes_on_the_results": {"warnings": ["Spin–orbit coupling may close or invert PbSe's gap, so its edges may be out by a few tenths of an eV.", "The comparison with measurements had no search of the whole zone, and took every spin–orbit shift from r²SCAN, so it doesn't test how the edges of PbSe are found here."], "why_null": "Values of electron_barrier_eV, hole_barrier_eV and interface_dipole_eV that aren't known to be sound are left out."}, "run_times": ["structure search with the learned potential PET-MAD and D3 (160 atoms): 261 s on 16 vCPUs (AMD EPYC).", "r²SCAN+rVV10 potentials and edges of a bulk crystal in our DFT code (2 atoms): 4 s on 16 vCPUs (AMD EPYC).", "HSE06 band edges of a bulk crystal in our DFT code (2 atoms): 6 s on 16 vCPUs (AMD EPYC).", "r²SCAN+rVV10 relaxation of a slab in our DFT code, 3 runs (80 to 160 atoms): 41 to 448 s each on 16 vCPUs (AMD EPYC, Intel Xeon).", "r²SCAN+rVV10 single point of a slab in our DFT code (160 atoms): 371 s on 60 vCPUs (Intel Xeon).", "r²SCAN+rVV10 single point of a slab in our DFT code, 2 runs (80 atoms): 70 to 105 s each on 16 vCPUs (AMD EPYC, Intel Xeon).", "HSE06 band edges of PbSe, at listed points and over the zone, in our DFT code (2 atoms): 9 s on 16 vCPUs (Intel Xeon).", "HSE06 band edges of PbSe over the zone, without and with spin–orbit coupling, each started from r²SCAN, in our DFT code (2 atoms): 41 s on 16 vCPUs (Intel Xeon)."]}